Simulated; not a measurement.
{"material": "Pnma GeS(100) on R-3m NiBr₂(0001)", "family": "junctions of semiconductors and insulators", "design": {"substrate": "NiBr2", "film": "GeS", "fit": 1}, "method": "One abrupt interface between two stoichiometric slabs in vacuum, at 0 K, with the film strained to the substrate. Indices are on the axes of each space group's standard setting. Each crystal was relaxed beforehand in r²SCAN+rVV10 in VASP. The learned potential PET-MAD ranked its faces and endings, and with D3 chose the arrangement, and but for magnetic metals and some other magnets set the film's thinning and inner displacements and each slab's far face, which DFT holds as they are. r²SCAN+rVV10 in our DFT code (PAW, 480 eV, dipole correction) relaxed up to 6 Å on each side of the interface, and the same atoms of each slab alone, for up to three pairs of endings. The values are those of the pair with the highest work of separation less the cost of its two cuts, which is the potential's less what the bare slabs gain in DFT. Band edges are those of the unstrained bulk crystals in HSE06, plus any spin–orbit shift from r²SCAN in VASP, lined up by the atoms' potentials in each slab's middle, and followed to the interface along any field there.", "check_against_measurements": {"summary": "The valence offsets were compared with published measurements on 103 pairs, whatever face was measured, and the conduction offsets on 40, many of them derived from measured gaps. They were 0.91 and 0.93 eV off (root mean square). Half of the valence offsets were within 0.38 eV, but 19 missed by over 1 eV, and the worst by 3.9 eV. Sorted afterwards, those with a face that is said to be made neutral by a partly filled plane, or with a warning of a field, did no better than predicting no change, and those with a gap of over 6 eV were about 1.2 eV off. The work and the dipole are unchecked. About a fifth of the library was added after this comparison: most of its magnets, ordered alloys and semimetals, every crystal of over 24 atoms, and those with Pr, Nd or a noble gas.", "properties": {"valence offset": {"bar": "missed, with a mean error in a change of 0.92 eV, against a bar of 0.35 and 1.76 for predicting no change", "least_change_taken_as_resolved": "0.95 eV"}, "conduction offset": {"bar": "missed, with a mean error in a change of 0.70 eV, against a bar of 0.35 and 1.42 for predicting no change", "least_change_taken_as_resolved": "0.95 eV"}}}, "known_limit": "Our DFT code often warns that a k-mesh, which is shifted off Γ, lacks the crystal's symmetry. For 107 bulk crystals with that warning, the HSE06 gaps were within 0.1 eV of VASP's. Its effect on the slabs is untested.", "warnings": ["HSE06 can miss a magnet's gap by over 1 eV. It makes those of iron(III)'s and chromium(III)'s oxides too wide, and those of manganese(II)'s compounds too narrow.", "Nothing tests how far the two crystals would react in time, or whether this interface could be grown. Other faces, endings or oxygen contents can give very different values."], "substrate": {"formula": "NiBr2", "space_group": "R-3m", "lattice_lengths_A": [3.643, 3.643, 18.213], "face": "(0001)", "cells_in_the_ending": 1, "outer_planes_before_relaxing": "Br, Ni at 1.4 Å, Br at 2.8 Å", "on_the_relaxed_bare_face": "each element's outermost atom lies at a depth of 0.0 Å for Br and 1.4 Å for Ni", "hse06_gap_eV": 3.28, "r2scan_rvv10_gap_without_spin_orbit_coupling_eV": 1.82, "spin_orbit_coupling_included": true, "bare_ionisation_energy_eV": 7.15, "bare_electron_affinity_eV": 3.87}, "film": {"formula": "GeS", "space_group": "Pnma", "lattice_lengths_A": [10.519, 3.602, 4.409], "face": "(100)", "cells_in_the_ending": 1, "outer_planes_before_relaxing": "GeS, GeS at 2.5 Å", "on_the_relaxed_bare_face": "each element's outermost atom lies at a depth of 0.0 Å for Ge and 0.3 Å for S", "note": "The lattice lengths are the unstrained crystal's, and the bare levels the strained film's.", "hse06_gap_eV": 1.69, "r2scan_rvv10_gap_without_spin_orbit_coupling_eV": 1.3, "spin_orbit_coupling_included": true, "bare_ionisation_energy_eV": 5.08, "bare_electron_affinity_eV": 3.39}, "fit": "3 cells of GeS(100) on 4 of NiBr₂(0001), with [010] along [11-20], in 46.0 Å² and 96 atoms; the film is strained by +1.1% and −4.6% in the plane and +0.9% along its normal", "values": {"valence_offset_eV": 2.02, "conduction_offset_eV": 0.43, "work_of_separation_J_per_m2": 0.28, "shortest_distance_across_A": 3.48, "interface_dipole_eV": -0.05, "alignment": "staggered (type II), with the lower conduction edge in NiBr₂ and the higher valence edge in GeS"}, "standard_errors": {}, "definitions": {"valence_offset_eV": "The film's valence edge less the substrate's.", "conduction_offset_eV": "The film's conduction edge less the substrate's.", "work_of_separation_J_per_m2": "The energy to part the interface into two relaxed slabs, with the film still strained.", "shortest_distance_across_A": "The shortest distance between an atom of the substrate and one of the film.", "interface_dipole_eV": "How far joining raises the film's levels against the substrate's, from where a common vacuum level puts them."}, "search": ["the learned potential PET-MAD, with D3's dispersion, relaxed 32 placings, and has a work of separation of 0.26 J/m² for this one", "NiBr₂ ends, before relaxing and in one cell of its face, in Br, Ni at 1.4 Å, Br at 2.8 Å", "GeS ends, before relaxing and in one cell of its face, in GeS, GeS at 2.5 Å", "the potential has no spin, and was given Mg in place of Ni", "in the search, magnetic NiBr₂ kept its bulk's structure throughout"], "other_endings": [], "bonding": "shortest distance across 3.48 Å (Ge–Br, the film's atom first); contacts within 1.17 times their covalent radii and 0.7 Å of both atoms' shortest: none", "magnetism": ["bulk NiBr₂ is antiferromagnetic, with 1.5 µB on Ni, which came lowest from 4 collinear starts in VASP's r²SCAN before it was relaxed, by 5 meV for each magnetic atom; longer and non-collinear orders weren't tried, and the real crystal's may differ", "in our DFT code's spheres, which differ from VASP's, its magnetic atoms nearest the interface have 1.5 µB on Ni, against 1.5 µB on Ni at the bare face; inside the slab they have 1.5 µB on Ni", "NiBr₂'s cells are counted as magnetic ones, and its slab's moments needn't cancel", "NiBr₂'s spin–orbit shifts are for one arbitrary direction of its spins", "with spins started as in the bulk, the joined cell has 8.0 µB, and its parts 8.0"], "moments_of_the_structures_atoms_bohr_magnetons": [0.17, 1.53, 0.17, -0.17, -1.53, -0.17, 0.17, 1.53, 0.17, 0.17, 1.53, 0.17, -0.17, -1.53, -0.17, 0.17, 1.52, 0.17, 0.17, 1.53, 0.17, -0.17, -1.53, -0.17, 0.17, 1.53, 0.17, 0.17, 1.53, 0.17, -0.17, -1.53, -0.17, 0.17, 1.53, 0.17, -0.0, 0.0, 0.0, 0.0, 0.0, 0.0, 0.0, 0.0, 0.0, 0.0, 0.0, 0.0, 0.0, 0.0, 0.0, 0.0, 0.0, 0.0, 0.0, 0.0, 0.0, 0.0, 0.0, 0.0, 0.0, 0.0, 0.0, 0.0, 0.0, 0.0, 0.0, 0.0, 0.0, 0.0, 0.0, 0.0, 0.0, 0.0, 0.0, 0.0, 0.0, 0.0, 0.0, 0.0, 0.0, 0.0, 0.0, 0.0, 0.0, 0.0, 0.0, 0.0, 0.0, 0.0, 0.0, 0.0, 0.0, 0.0, 0.0, 0.0], "structure": {"cell_A": [[3.643, 0.0, 0.0], [0.0, 12.619, 0.0], [0.0, 0.0, 56.0]], "symbols": "Br Ni Br Br Ni Br Br Ni Br Br Ni Br Br Ni Br Br Ni Br Br Ni Br Br Ni Br Br Ni Br Br Ni Br Br Ni Br Br Ni Br Ge S S Ge Ge S S Ge Ge S S Ge Ge S S Ge Ge S S Ge Ge S S Ge Ge S S Ge Ge S S Ge Ge S S Ge Ge S S Ge Ge S S Ge Ge S S Ge Ge S S Ge Ge S S Ge Ge S S Ge", "substrate_atoms": 36, "positions_from_the_learned_potential_A": [[0.0, 0.0, 6.77], [1.82, 1.05, 8.19], [0.0, 2.1, 9.61], [1.82, 1.05, 12.84], [0.0, 2.1, 14.26], [0.0, 0.0, 15.68], [0.0, 2.1, 18.92], [0.0, 0.0, 20.33], [1.82, 1.05, 21.75], [1.82, 3.15, 6.77], [0.0, 4.21, 8.19], [1.82, 5.26, 9.61], [0.0, 4.21, 12.84], [1.82, 5.26, 14.26], [1.82, 3.15, 15.68], [1.82, 5.26, 18.92], [1.82, 3.15, 20.33], [3.64, 4.21, 21.75], [0.0, 6.31, 6.77], [1.82, 7.36, 8.19], [0.0, 8.41, 9.61], [1.82, 7.36, 12.84], [0.0, 8.41, 14.26], [0.0, 6.31, 15.68], [0.0, 8.41, 18.92], [0.0, 6.31, 20.33], [1.82, 7.36, 21.75], [1.82, 9.46, 6.77], [0.0, 10.52, 8.19], [1.82, 11.57, 9.61], [0.0, 10.52, 12.84], [1.82, 11.57, 14.26], [1.82, 9.46, 15.68], [1.82, 11.57, 18.92], [1.82, 9.46, 20.33], [3.64, 10.52, 21.75], [1.86, 10.72, 49.23], [0.04, 9.12, 48.93], [1.86, 11.21, 46.87], [0.03, 0.19, 46.58], [1.87, 9.48, 43.82], [0.05, 11.07, 43.54], [1.87, 0.56, 41.44], [0.05, 11.59, 41.16], [1.87, 10.64, 38.52], [0.05, 9.05, 38.23], [1.87, 11.16, 36.14], [0.05, 0.12, 35.85], [1.87, 9.48, 33.21], [0.05, 11.07, 32.93], [1.87, 0.56, 30.83], [0.05, 11.59, 30.55], [1.84, 10.7, 27.75], [0.02, 9.1, 27.5], [1.84, 11.19, 25.4], [0.02, 0.17, 25.11], [1.86, 6.51, 49.23], [0.04, 4.92, 48.93], [1.86, 7.01, 46.87], [0.03, 8.6, 46.58], [1.87, 5.28, 43.82], [0.05, 6.87, 43.54], [1.87, 8.97, 41.44], [0.05, 7.38, 41.16], [1.87, 6.44, 38.52], [0.05, 4.85, 38.23], [1.87, 6.95, 36.14], [0.05, 8.54, 35.85], [1.87, 5.28, 33.21], [0.05, 6.87, 32.93], [1.87, 8.97, 30.83], [0.05, 7.38, 30.55], [1.84, 6.47, 27.85], [0.02, 4.88, 27.6], [1.84, 6.96, 25.49], [0.02, 8.55, 25.15], [1.86, 2.3, 49.23], [0.04, 0.71, 48.93], [1.86, 2.8, 46.87], [0.03, 4.39, 46.58], [1.87, 1.07, 43.82], [0.05, 2.66, 43.54], [1.87, 4.76, 41.44], [0.05, 3.17, 41.16], [1.87, 2.23, 38.52], [0.05, 0.64, 38.23], [1.87, 2.74, 36.14], [0.05, 4.33, 35.85], [1.87, 1.07, 33.21], [0.05, 2.66, 32.93], [1.87, 4.76, 30.83], [0.05, 3.17, 30.55], [1.83, 2.25, 27.76], [0.02, 0.66, 27.48], [1.84, 2.81, 25.43], [0.02, 4.42, 25.22]], "relaxed_positions_A": [[0.0, 0.0, 6.77], [1.82, 1.05, 8.19], [0.0, 2.1, 9.61], [1.82, 1.05, 12.84], [0.0, 2.1, 14.26], [0.0, 0.0, 15.68], [0.0, 2.1, 18.92], [-0.0, 0.0, 20.34], [1.82, 1.05, 21.76], [1.82, 3.15, 6.77], [0.0, 4.21, 8.19], [1.82, 5.26, 9.61], [0.0, 4.21, 12.84], [1.82, 5.26, 14.26], [1.82, 3.15, 15.68], [1.82, 5.26, 18.92], [1.82, 3.15, 20.33], [3.64, 4.2, 21.75], [0.0, 6.31, 6.77], [1.82, 7.36, 8.19], [0.0, 8.41, 9.61], [1.82, 7.36, 12.84], [0.0, 8.41, 14.26], [0.0, 6.31, 15.68], [-0.0, 8.41, 18.93], [0.0, 6.31, 20.34], [1.82, 7.36, 21.76], [1.82, 9.46, 6.77], [0.0, 10.52, 8.19], [1.82, 11.57, 9.61], [0.0, 10.52, 12.84], [1.82, 11.57, 14.26], [1.82, 9.46, 15.68], [1.82, 11.57, 18.92], [1.82, 9.47, 20.35], [3.64, 10.52, 21.77], [1.84, 10.74, 49.17], [0.02, 9.14, 48.88], [1.84, 11.24, 46.81], [0.02, 0.21, 46.53], [1.85, 9.51, 43.77], [0.03, 11.1, 43.49], [1.85, 0.58, 41.38], [0.03, 11.61, 41.11], [1.86, 10.67, 38.46], [0.03, 9.08, 38.18], [1.85, 11.18, 36.09], [0.03, 0.15, 35.8], [1.85, 9.51, 33.16], [0.03, 11.1, 32.88], [1.85, 0.58, 30.78], [0.03, 11.61, 30.5], [1.84, 10.7, 27.75], [0.02, 9.1, 27.49], [1.84, 11.19, 25.38], [0.02, 0.17, 25.11], [1.84, 6.53, 49.17], [0.02, 4.94, 48.88], [1.84, 7.03, 46.81], [0.02, 8.62, 46.53], [1.85, 5.3, 43.77], [0.03, 6.89, 43.49], [1.85, 8.99, 41.38], [0.03, 7.4, 41.11], [1.86, 6.46, 38.46], [0.03, 4.87, 38.18], [1.85, 6.97, 36.09], [0.03, 8.56, 35.8], [1.85, 5.3, 33.16], [0.03, 6.89, 32.88], [1.85, 8.99, 30.78], [0.03, 7.4, 30.5], [1.84, 6.47, 27.85], [0.02, 4.88, 27.6], [1.84, 6.96, 25.48], [0.02, 8.55, 25.16], [1.84, 2.33, 49.17], [0.02, 0.73, 48.88], [1.84, 2.82, 46.81], [0.02, 4.42, 46.53], [1.85, 1.09, 43.77], [0.03, 2.68, 43.49], [1.85, 4.79, 41.38], [0.03, 3.2, 41.11], [1.86, 2.25, 38.46], [0.03, 0.66, 38.18], [1.85, 2.77, 36.09], [0.03, 4.35, 35.8], [1.85, 1.09, 33.16], [0.03, 2.68, 32.88], [1.85, 4.79, 30.78], [0.03, 3.2, 30.5], [1.84, 2.25, 27.76], [0.02, 0.66, 27.47], [1.84, 2.81, 25.42], [0.02, 4.42, 25.23]], "largest_force_eV_per_A": 0.051}, "run_times": ["structure search with the learned potential PET-MAD and D3 (96 atoms): 84 s on 16 vCPUs (Intel Xeon).", "r²SCAN+rVV10 potentials and edges of a bulk crystal in our DFT code, 2 runs (6 to 8 atoms): 6 to 11 s each on 16 vCPUs (Intel Xeon).", "HSE06 band edges of a bulk crystal in our DFT code, 2 runs (6 to 8 atoms): 6 to 20 s each on 16 vCPUs (AMD EPYC, Intel Xeon).", "r²SCAN+rVV10 relaxation of a slab in our DFT code, 3 runs (36 to 96 atoms): 27 to 1,010 s each on 16 vCPUs (AMD EPYC, Intel Xeon).", "r²SCAN+rVV10 single point of a slab in our DFT code, 3 runs (36 to 96 atoms): 21 to 404 s each on 16 vCPUs (AMD EPYC, Intel Xeon)."]}